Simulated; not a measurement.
{"material": "Pmc2₁ AlGaN₂(110) [wurtzite (10-10)] on P-3m1 HfS₂(0001)", "family": "junctions of semiconductors and insulators", "design": {"substrate": "HfS2", "film": "AlGaN2", "fit": 1}, "method": "One abrupt interface between two stoichiometric slabs in vacuum, at 0 K, with the film strained to the substrate. Indices are on the axes of each space group's standard setting. Each crystal was relaxed beforehand in r²SCAN+rVV10 in VASP. The learned potential PET-MAD ranked its faces and endings, and with D3 chose the arrangement, and but for magnetic metals and some other magnets set the film's thinning and inner displacements and each slab's far face, which DFT holds as they are. r²SCAN+rVV10 in our DFT code (PAW, 480 eV, dipole correction) relaxed up to 6 Å on each side of the interface, and the same atoms of each slab alone, for up to three pairs of endings. The values are those of the pair with the highest work of separation less the cost of its two cuts, which is the potential's less what the bare slabs gain in DFT. Band edges are those of the unstrained bulk crystals in HSE06, plus any spin–orbit shift from r²SCAN in VASP, lined up by the atoms' potentials in each slab's middle, and followed to the interface along any field there.", "check_against_measurements": {"summary": "The valence offsets were compared with published measurements on 103 pairs, whatever face was measured, and the conduction offsets on 40, many of them derived from measured gaps. They were 0.91 and 0.93 eV off (root mean square). Half of the valence offsets were within 0.38 eV, but 19 missed by over 1 eV, and the worst by 3.9 eV. Sorted afterwards, those with a face that is said to be made neutral by a partly filled plane, or with a warning of a field, did no better than predicting no change, and those with a gap of over 6 eV were about 1.2 eV off. The work and the dipole are unchecked. About a fifth of the library was added after this comparison: most of its magnets, ordered alloys and semimetals, every crystal of over 24 atoms, and those with Pr, Nd or a noble gas.", "properties": {"valence offset": {"bar": "missed, with a mean error in a change of 0.92 eV, against a bar of 0.35 and 1.76 for predicting no change", "least_change_taken_as_resolved": "0.95 eV"}, "conduction offset": {"bar": "missed, with a mean error in a change of 0.70 eV, against a bar of 0.35 and 1.42 for predicting no change", "least_change_taken_as_resolved": "0.95 eV"}}}, "warnings": ["AlGaN₂ is a small ordered cell, which stands for a crystal whose mixed atoms are usually disordered. Its gap and band edges may differ from a random one's by a few tenths of an eV.", "Nothing tests how far the two crystals would react in time, or whether this interface could be grown. Other faces, endings or oxygen contents can give very different values."], "substrate": {"formula": "HfS2", "space_group": "P-3m1", "lattice_lengths_A": [3.63, 3.63, 5.885], "face": "(0001)", "cells_in_the_ending": 1, "outer_planes_before_relaxing": "S, Hf at 1.4 Å, S at 2.9 Å", "on_the_relaxed_bare_face": "each element's outermost atom lies at a depth of 0.0 Å for S and 1.4 Å for Hf", "hse06_gap_eV": 1.85, "r2scan_rvv10_gap_without_spin_orbit_coupling_eV": 1.33, "spin_orbit_coupling_included": true, "bare_ionisation_energy_eV": 6.81, "bare_electron_affinity_eV": 4.96}, "film": {"formula": "AlGaN2", "space_group": "Pmc2_1", "lattice_lengths_A": [3.141, 5.435, 5.088], "face": "(110)", "cells_in_the_ending": 1, "outer_planes_before_relaxing": "AlGaN₂, AlGaN₂ at 0.9 Å, AlGaN₂ at 2.7 Å", "on_the_relaxed_bare_face": "each element's outermost atom lies at a depth of 0.0 Å for N, 0.2 Å for Ga and 0.2 Å for Al", "note": "The lattice lengths are the unstrained crystal's, and the bare levels the strained film's.", "hse06_gap_eV": 4.39, "r2scan_rvv10_gap_without_spin_orbit_coupling_eV": 3.55, "spin_orbit_coupling_included": true, "bare_ionisation_energy_eV": 6.69, "bare_electron_affinity_eV": 2.3}, "fit": "3 cells of AlGaN₂(110) on 8 of HfS₂(0001), with [1-10] along [1-100], in 91.3 Å² and 264 atoms; the film is strained by +0.1% and −4.9% in the plane and +1.6% along its normal", "values": {"valence_offset_eV": 0.32, "conduction_offset_eV": 2.86, "work_of_separation_J_per_m2": 0.42, "shortest_distance_across_A": 2.57, "interface_dipole_eV": 0.2, "alignment": "staggered (type II), with the lower conduction edge in HfS₂ and the higher valence edge in AlGaN₂"}, "standard_errors": {}, "definitions": {"valence_offset_eV": "The film's valence edge less the substrate's.", "conduction_offset_eV": "The film's conduction edge less the substrate's.", "work_of_separation_J_per_m2": "The energy to part the interface into two relaxed slabs, with the film still strained.", "shortest_distance_across_A": "The shortest distance between an atom of the substrate and one of the film.", "interface_dipole_eV": "How far joining raises the film's levels against the substrate's, from where a common vacuum level puts them."}, "search": ["the learned potential PET-MAD, with D3's dispersion, relaxed 32 placings, and has a work of separation of 0.55 J/m² for this one", "HfS₂ ends, before relaxing and in one cell of its face, in S, Hf at 1.4 Å, S at 2.9 Å", "AlGaN₂ ends, before relaxing and in one cell of its face, in AlGaN₂, AlGaN₂ at 0.9 Å, AlGaN₂ at 2.7 Å", "AlGaN₂'s indices are on its ordered cell's axes, and its (110) is the (10-10) face of its parent wurtzite"], "other_endings": [], "bonding": "shortest distance across 2.57 Å (Al–S, the film's atom first); contacts within 1.17 times their covalent radii and 0.7 Å of both atoms' shortest: Al–S 1.1 per nm² at 2.57 Å", "structure": {"cell_A": [[0.0, 6.287, 0.0], [-14.519, 0.0, 0.0], [0.0, 0.0, 53.76]], "symbols": "S Hf S S Hf S S Hf S S Hf S S Hf S S Hf S S Hf S S Hf S S Hf S S Hf S S Hf S S Hf S S Hf S S Hf S S Hf S S Hf S S Hf S S Hf S S Hf S S Hf S S Hf S S Hf S S Hf S S Hf S S Hf S S Hf S S Hf S S Hf S S Hf S S Hf S S Hf S S Hf S N Ga Al N N Al Ga N N Ga Al N N Al Ga N N Ga Al N N Al Ga N N Ga Al N N Al Ga N N Ga Al N N Al Ga N N Ga Al N N Al Ga N N Ga Al N N Al Ga N N Ga Al N N Al Ga N N Ga Al N N Al Ga N N Ga Al N N Al Ga N N Ga Al N N Al Ga N N Ga Al N N Al Ga N N Ga Al N N Al Ga N N Ga Al N N Al Ga N N Ga Al N N Al Ga N N Ga Al N N Al Ga N N Ga Al N N Al Ga N N Ga Al N N Al Ga N N Ga Al N N Al Ga N N Ga Al N N Al Ga N N Ga Al N N Al Ga N", "substrate_atoms": 96, "positions_from_the_learned_potential_A": [[-9.08, 1.04, 6.63], [-10.89, 6.27, 8.06], [-10.89, 2.09, 9.5], [-9.07, 1.05, 12.51], [-10.89, -0.0, 13.95], [-10.89, 2.1, 15.38], [-9.07, 1.05, 18.4], [-10.89, -0.0, 19.83], [-10.89, 2.1, 21.27], [-9.05, 0.99, 24.28], [-10.93, 0.03, 25.68], [-10.88, 2.1, 27.1], [-10.89, 4.18, 6.63], [-12.71, 3.13, 8.06], [-12.71, 5.23, 9.5], [-10.89, 4.19, 12.51], [-12.7, 3.14, 13.95], [-12.7, 5.24, 15.38], [-10.89, 4.19, 18.4], [-12.7, 3.14, 19.83], [-12.7, 5.24, 21.27], [-10.86, 4.22, 24.25], [-12.67, 3.15, 25.63], [-12.78, 5.24, 27.06], [-5.45, 1.04, 6.63], [-7.27, 6.27, 8.06], [-7.26, 2.09, 9.5], [-5.44, 1.05, 12.51], [-7.26, -0.0, 13.95], [-7.26, 2.1, 15.38], [-5.44, 1.05, 18.4], [-7.26, -0.0, 19.83], [-7.26, 2.1, 21.27], [-5.46, 1.02, 24.24], [-7.21, 0.02, 25.75], [-7.25, 2.12, 27.07], [-7.26, 4.18, 6.63], [-9.08, 3.13, 8.06], [-9.08, 5.23, 9.5], [-7.26, 4.19, 12.51], [-9.07, 3.14, 13.95], [-9.07, 5.24, 15.38], [-7.26, 4.19, 18.4], [-9.07, 3.14, 19.83], [-9.07, 5.24, 21.27], [-7.27, 4.25, 24.27], [-9.07, 3.1, 25.66], [-9.12, 5.23, 27.22], [-1.82, 1.04, 6.63], [-3.64, 6.27, 8.06], [-3.63, 2.09, 9.5], [-1.81, 1.05, 12.51], [-3.63, 6.29, 13.95], [-3.63, 2.1, 15.38], [-1.81, 1.05, 18.4], [-3.63, 6.29, 19.83], [-3.63, 2.1, 21.27], [-1.82, 1.11, 24.21], [-3.59, 6.27, 25.61], [-3.68, 2.08, 27.11], [-3.63, 4.18, 6.63], [-5.45, 3.13, 8.06], [-5.45, 5.23, 9.5], [-3.63, 4.19, 12.51], [-5.44, 3.14, 13.95], [-5.44, 5.24, 15.38], [-3.63, 4.19, 18.4], [-5.44, 3.14, 19.83], [-5.44, 5.24, 21.27], [-3.62, 4.17, 24.22], [-5.47, 3.14, 25.63], [-5.33, 5.22, 27.19], [-12.71, 1.04, 6.63], [-0.01, 6.27, 8.06], [-0.0, 2.09, 9.5], [-12.7, 1.05, 12.51], [0.0, 0.0, 13.95], [-0.0, 2.1, 15.38], [-12.7, 1.05, 18.4], [0.0, 0.0, 19.83], [-0.0, 2.1, 21.27], [-12.69, 1.05, 24.21], [-0.02, 6.27, 25.58], [-14.48, 2.08, 27.16], [-0.0, 4.18, 6.63], [-1.82, 3.13, 8.06], [-1.82, 5.23, 9.5], [-0.0, 4.19, 12.51], [-1.81, 3.14, 13.95], [-1.81, 5.24, 15.38], [-0.0, 4.19, 18.4], [-1.81, 3.14, 19.83], [-1.81, 5.24, 21.27], [-0.0, 4.14, 24.21], [-1.81, 3.18, 25.69], [-1.79, 5.26, 27.04], [-14.27, 3.42, 47.12], [-1.54, 3.44, 46.88], [-1.55, 0.3, 46.89], [-14.33, 0.34, 47.13], [-2.26, 1.84, 46.22], [-4.11, 1.86, 46.28], [-4.12, 5.04, 46.28], [-2.2, 5.05, 46.17], [-14.27, 1.84, 44.4], [-1.67, 1.87, 44.33], [-1.67, 5.02, 44.33], [-14.34, 5.05, 44.36], [-2.25, 0.27, 43.46], [-4.11, 0.3, 43.45], [-4.11, 3.45, 43.45], [-2.18, 3.48, 43.42], [-14.28, 0.27, 41.63], [-1.69, 0.3, 41.61], [-1.68, 3.45, 41.61], [-14.33, 3.48, 41.59], [-2.23, 4.98, 40.7], [-4.1, 5.01, 40.68], [-4.11, 1.88, 40.68], [-2.18, 1.91, 40.66], [-14.28, 4.98, 38.87], [-1.69, 5.01, 38.85], [-1.68, 1.87, 38.84], [-14.33, 1.91, 38.83], [-2.23, 3.41, 37.94], [-4.1, 3.44, 37.92], [-4.11, 0.3, 37.91], [-2.18, 0.33, 37.89], [-14.28, 3.41, 36.11], [-1.69, 3.44, 36.09], [-1.68, 0.3, 36.08], [-14.33, 0.33, 36.07], [-2.23, 1.83, 35.17], [-4.1, 1.87, 35.16], [-4.11, 5.01, 35.15], [-2.18, 5.04, 35.13], [-14.28, 1.84, 33.34], [-1.69, 1.86, 33.31], [-1.68, 5.02, 33.32], [-14.34, 5.04, 33.3], [-2.24, 0.26, 32.43], [-4.08, 0.3, 32.41], [-4.09, 3.45, 32.4], [-2.17, 3.48, 32.4], [-14.31, 0.26, 30.56], [-1.71, 0.26, 30.52], [-1.7, 3.46, 30.53], [-14.36, 3.49, 30.52], [-2.32, 4.96, 29.72], [-4.09, 5.02, 29.76], [-3.96, 1.88, 29.77], [-2.14, 1.89, 29.74], [-4.59, 3.42, 47.12], [-6.38, 3.44, 46.88], [-6.39, 0.3, 46.89], [-4.65, 0.34, 47.13], [-7.1, 1.84, 46.22], [-8.95, 1.86, 46.28], [-8.96, 5.04, 46.28], [-7.04, 5.05, 46.17], [-4.59, 1.84, 44.4], [-6.51, 1.87, 44.33], [-6.51, 5.02, 44.33], [-4.66, 5.05, 44.36], [-7.09, 0.27, 43.46], [-8.95, 0.3, 43.45], [-8.95, 3.45, 43.45], [-7.02, 3.48, 43.42], [-4.6, 0.27, 41.63], [-6.53, 0.3, 41.61], [-6.52, 3.45, 41.61], [-4.65, 3.48, 41.59], [-7.07, 4.98, 40.7], [-8.94, 5.01, 40.68], [-8.95, 1.88, 40.68], [-7.02, 1.91, 40.66], [-4.6, 4.98, 38.87], [-6.53, 5.01, 38.85], [-6.52, 1.87, 38.84], [-4.65, 1.91, 38.83], [-7.07, 3.41, 37.94], [-8.94, 3.44, 37.92], [-8.95, 0.3, 37.91], [-7.02, 0.33, 37.89], [-4.6, 3.41, 36.11], [-6.53, 3.44, 36.09], [-6.52, 0.3, 36.08], [-4.65, 0.33, 36.07], [-7.07, 1.83, 35.17], [-8.94, 1.87, 35.16], [-8.95, 5.01, 35.15], [-7.02, 5.04, 35.13], [-4.6, 1.84, 33.34], [-6.52, 1.86, 33.32], [-6.52, 5.02, 33.32], [-4.66, 5.04, 33.3], [-7.08, 0.26, 32.44], [-8.93, 0.28, 32.43], [-8.93, 3.46, 32.42], [-7.01, 3.47, 32.4], [-4.63, 0.29, 30.57], [-6.55, 0.26, 30.53], [-6.54, 3.46, 30.55], [-4.69, 3.46, 30.52], [-7.1, 4.97, 29.73], [-8.87, 5.02, 29.71], [-8.84, 1.87, 29.93], [-7.04, 1.89, 29.75], [-9.43, 3.42, 47.12], [-11.22, 3.44, 46.88], [-11.23, 0.3, 46.89], [-9.49, 0.34, 47.13], [-11.93, 1.84, 46.22], [-13.79, 1.86, 46.28], [-13.8, 5.04, 46.28], [-11.88, 5.05, 46.17], [-9.43, 1.84, 44.4], [-11.35, 1.87, 44.33], [-11.35, 5.02, 44.33], [-9.5, 5.05, 44.36], [-11.93, 0.27, 43.46], [-13.79, 0.3, 43.45], [-13.79, 3.45, 43.45], [-11.86, 3.48, 43.42], [-9.44, 0.27, 41.63], [-11.37, 0.3, 41.61], [-11.35, 3.45, 41.61], [-9.49, 3.48, 41.59], [-11.91, 4.98, 40.7], [-13.77, 5.01, 40.68], [-13.79, 1.88, 40.68], [-11.86, 1.91, 40.66], [-9.44, 4.98, 38.87], [-11.37, 5.01, 38.85], [-11.35, 1.87, 38.84], [-9.49, 1.91, 38.83], [-11.91, 3.41, 37.94], [-13.77, 3.44, 37.92], [-13.79, 0.3, 37.91], [-11.86, 0.33, 37.89], [-9.44, 3.41, 36.11], [-11.37, 3.44, 36.09], [-11.35, 0.3, 36.08], [-9.49, 0.33, 36.07], [-11.91, 1.83, 35.17], [-13.77, 1.87, 35.16], [-13.79, 5.01, 35.15], [-11.86, 5.04, 35.13], [-9.44, 1.84, 33.34], [-11.37, 1.86, 33.32], [-11.37, 5.02, 33.32], [-9.51, 5.04, 33.31], [-11.93, 0.27, 32.44], [-13.77, 0.3, 32.41], [-13.77, 3.44, 32.4], [-11.86, 3.47, 32.4], [-9.48, 0.25, 30.59], [-11.39, 0.3, 30.54], [-11.38, 3.44, 30.55], [-9.53, 3.49, 30.53], [-11.87, 4.97, 29.74], [-13.63, 5.02, 29.84], [-13.75, 1.88, 29.71], [-11.92, 1.9, 29.74]], "relaxed_positions_A": [[-9.08, 1.04, 6.63], [-10.89, 6.27, 8.06], [-10.89, 2.09, 9.5], [-9.07, 1.05, 12.51], [-10.89, 0.0, 13.95], [-10.89, 2.1, 15.38], [-9.07, 1.05, 18.4], [-10.89, 0.0, 19.83], [-10.89, 2.1, 21.27], [-9.04, 1.01, 24.28], [-10.92, 0.04, 25.66], [-10.89, 2.11, 27.1], [-10.89, 4.18, 6.63], [-12.71, 3.13, 8.06], [-12.71, 5.23, 9.5], [-10.89, 4.19, 12.51], [-12.7, 3.14, 13.95], [-12.7, 5.24, 15.38], [-10.89, 4.19, 18.4], [-12.7, 3.14, 19.83], [-12.7, 5.24, 21.27], [-10.84, 4.23, 24.24], [-12.66, 3.16, 25.63], [-12.73, 5.25, 27.06], [-5.45, 1.04, 6.63], [-7.27, 6.27, 8.06], [-7.26, 2.09, 9.5], [-5.44, 1.05, 12.51], [-7.26, 0.0, 13.95], [-7.26, 2.1, 15.38], [-5.44, 1.05, 18.4], [-7.26, 0.0, 19.83], [-7.26, 2.1, 21.27], [-5.44, 1.03, 24.24], [-7.21, 0.04, 25.73], [-7.23, 2.13, 27.08], [-7.26, 4.18, 6.63], [-9.08, 3.13, 8.06], [-9.08, 5.23, 9.5], [-7.26, 4.19, 12.51], [-9.07, 3.14, 13.95], [-9.07, 5.24, 15.38], [-7.26, 4.19, 18.4], [-9.07, 3.14, 19.83], [-9.07, 5.24, 21.27], [-7.27, 4.26, 24.26], [-9.06, 3.11, 25.68], [-9.11, 5.25, 27.2], [-1.82, 1.04, 6.63], [-3.64, 6.27, 8.06], [-3.63, 2.09, 9.5], [-1.81, 1.05, 12.51], [-3.63, 6.29, 13.95], [-3.63, 2.1, 15.38], [-1.81, 1.05, 18.4], [-3.63, 6.29, 19.83], [-3.63, 2.1, 21.27], [-1.79, 1.11, 24.21], [-3.57, 6.28, 25.62], [-3.65, 2.1, 27.09], [-3.63, 4.18, 6.63], [-5.45, 3.13, 8.06], [-5.45, 5.23, 9.5], [-3.63, 4.19, 12.51], [-5.44, 3.14, 13.95], [-5.44, 5.24, 15.38], [-3.63, 4.19, 18.4], [-5.44, 3.14, 19.83], [-5.44, 5.24, 21.27], [-3.63, 4.19, 24.21], [-5.46, 3.15, 25.63], [-5.35, 5.24, 27.17], [-12.71, 1.04, 6.63], [-0.01, 6.27, 8.06], [-0.0, 2.09, 9.5], [-12.7, 1.05, 12.51], [0.0, 0.0, 13.95], [0.0, 2.1, 15.38], [-12.7, 1.05, 18.4], [0.0, 0.0, 19.83], [0.0, 2.1, 21.27], [-12.7, 1.07, 24.2], [-0.01, 6.27, 25.62], [-14.48, 2.1, 27.14], [-0.0, 4.18, 6.63], [-1.82, 3.13, 8.06], [-1.82, 5.23, 9.5], [0.0, 4.19, 12.51], [-1.81, 3.14, 13.95], [-1.81, 5.24, 15.38], [0.0, 4.19, 18.4], [-1.81, 3.14, 19.83], [-1.81, 5.24, 21.27], [0.01, 4.17, 24.21], [-1.81, 3.18, 25.67], [-1.8, 5.26, 27.06], [-14.27, 3.41, 47.15], [-1.55, 3.44, 46.91], [-1.56, 0.3, 46.92], [-14.33, 0.33, 47.16], [-2.26, 1.84, 46.25], [-4.11, 1.85, 46.31], [-4.13, 5.03, 46.31], [-2.21, 5.04, 46.2], [-14.28, 1.84, 44.43], [-1.68, 1.86, 44.36], [-1.68, 5.02, 44.36], [-14.34, 5.04, 44.39], [-2.25, 0.26, 43.49], [-4.12, 0.29, 43.48], [-4.12, 3.45, 43.48], [-2.19, 3.47, 43.45], [-14.29, 0.26, 41.66], [-1.69, 0.29, 41.64], [-1.68, 3.44, 41.64], [-14.34, 3.47, 41.62], [-2.24, 4.98, 40.73], [-4.1, 5.01, 40.71], [-4.11, 1.87, 40.71], [-2.19, 1.9, 40.69], [-14.29, 4.97, 38.9], [-1.69, 5.0, 38.88], [-1.68, 1.87, 38.87], [-14.34, 1.9, 38.86], [-2.24, 3.4, 37.97], [-4.1, 3.43, 37.95], [-4.11, 0.3, 37.94], [-2.19, 0.33, 37.92], [-14.29, 3.4, 36.14], [-1.69, 3.43, 36.12], [-1.68, 0.29, 36.11], [-14.34, 0.33, 36.1], [-2.24, 1.83, 35.2], [-4.1, 1.86, 35.19], [-4.11, 5.01, 35.18], [-2.19, 5.04, 35.16], [-14.29, 1.83, 33.37], [-1.7, 1.85, 33.34], [-1.69, 5.01, 33.35], [-14.35, 5.04, 33.33], [-2.25, 0.25, 32.45], [-4.1, 0.29, 32.45], [-4.09, 3.44, 32.44], [-2.18, 3.47, 32.41], [-14.31, 0.26, 30.6], [-1.72, 0.25, 30.54], [-1.71, 3.44, 30.55], [-14.37, 3.47, 30.55], [-2.31, 4.95, 29.7], [-4.1, 5.0, 29.8], [-3.97, 1.86, 29.83], [-2.15, 1.88, 29.75], [-4.59, 3.41, 47.15], [-6.39, 3.44, 46.91], [-6.4, 0.3, 46.92], [-4.66, 0.33, 47.16], [-7.1, 1.84, 46.25], [-8.95, 1.85, 46.31], [-8.97, 5.03, 46.31], [-7.05, 5.04, 46.2], [-4.6, 1.84, 44.43], [-6.51, 1.86, 44.36], [-6.52, 5.02, 44.36], [-4.67, 5.04, 44.39], [-7.09, 0.26, 43.49], [-8.95, 0.29, 43.48], [-8.96, 3.45, 43.48], [-7.03, 3.47, 43.45], [-4.61, 0.26, 41.66], [-6.53, 0.29, 41.64], [-6.52, 3.44, 41.64], [-4.66, 3.47, 41.62], [-7.08, 4.98, 40.73], [-8.94, 5.01, 40.71], [-8.95, 1.87, 40.71], [-7.03, 1.9, 40.69], [-4.61, 4.97, 38.9], [-6.53, 5.0, 38.88], [-6.52, 1.87, 38.87], [-4.66, 1.9, 38.86], [-7.08, 3.4, 37.97], [-8.94, 3.43, 37.95], [-8.95, 0.3, 37.94], [-7.03, 0.33, 37.92], [-4.61, 3.4, 36.14], [-6.53, 3.43, 36.12], [-6.52, 0.29, 36.11], [-4.66, 0.33, 36.1], [-7.08, 1.83, 35.2], [-8.94, 1.86, 35.19], [-8.95, 5.01, 35.18], [-7.03, 5.04, 35.16], [-4.6, 1.83, 33.37], [-6.53, 1.85, 33.35], [-6.53, 5.01, 33.35], [-4.67, 5.03, 33.33], [-7.09, 0.25, 32.46], [-8.94, 0.28, 32.46], [-8.93, 3.45, 32.44], [-7.02, 3.46, 32.42], [-4.63, 0.27, 30.61], [-6.55, 0.25, 30.55], [-6.55, 3.44, 30.56], [-4.69, 3.45, 30.55], [-7.09, 4.95, 29.73], [-8.86, 5.01, 29.75], [-8.85, 1.86, 29.92], [-7.04, 1.88, 29.75], [-9.43, 3.41, 47.15], [-11.22, 3.44, 46.91], [-11.24, 0.3, 46.92], [-9.49, 0.33, 47.16], [-11.94, 1.84, 46.25], [-13.79, 1.85, 46.31], [-13.81, 5.03, 46.31], [-11.89, 5.04, 46.2], [-9.44, 1.84, 44.43], [-11.35, 1.86, 44.36], [-11.35, 5.02, 44.36], [-9.51, 5.04, 44.39], [-11.93, 0.26, 43.49], [-13.79, 0.29, 43.48], [-13.8, 3.45, 43.48], [-11.87, 3.47, 43.45], [-9.45, 0.26, 41.66], [-11.37, 0.29, 41.64], [-11.36, 3.44, 41.64], [-9.5, 3.47, 41.62], [-11.92, 4.98, 40.73], [-13.78, 5.01, 40.71], [-13.79, 1.87, 40.71], [-11.87, 1.9, 40.69], [-9.45, 4.97, 38.9], [-11.37, 5.0, 38.88], [-11.36, 1.87, 38.87], [-9.5, 1.9, 38.86], [-11.92, 3.4, 37.97], [-13.78, 3.43, 37.95], [-13.79, 0.3, 37.94], [-11.87, 0.33, 37.92], [-9.45, 3.4, 36.14], [-11.37, 3.43, 36.12], [-11.36, 0.29, 36.11], [-9.5, 0.33, 36.1], [-11.92, 1.83, 35.2], [-13.78, 1.86, 35.19], [-13.79, 5.01, 35.18], [-11.87, 5.04, 35.16], [-9.44, 1.83, 33.37], [-11.37, 1.85, 33.35], [-11.38, 5.01, 33.34], [-9.52, 5.03, 33.34], [-11.93, 0.26, 32.45], [-13.78, 0.3, 32.45], [-13.78, 3.43, 32.44], [-11.86, 3.46, 32.41], [-9.47, 0.24, 30.62], [-11.39, 0.28, 30.55], [-11.38, 3.43, 30.56], [-9.53, 3.48, 30.55], [-11.9, 4.96, 29.74], [-13.65, 5.01, 29.89], [-13.74, 1.87, 29.75], [-11.91, 1.88, 29.73]], "largest_force_eV_per_A": 0.024}, "run_times": ["structure search with the learned potential PET-MAD and D3 (264 atoms): 689 s on 16 vCPUs (AMD EPYC).", "r²SCAN+rVV10 potentials and edges of a bulk crystal in our DFT code, 2 runs (3 to 8 atoms): 5 s each on 16 vCPUs (AMD EPYC).", "HSE06 band edges of a bulk crystal in our DFT code, 2 runs (3 to 8 atoms): 7 to 8 s each on 16 vCPUs (AMD EPYC).", "r²SCAN+rVV10 relaxation of a slab in our DFT code, 3 runs (96 to 264 atoms): 46 to 2,735 s each on 16 vCPUs (Intel Xeon).", "r²SCAN+rVV10 single point of a slab in our DFT code, 3 runs (96 to 264 atoms): 38 to 450 s each on 16 vCPUs (AMD EPYC)."]}